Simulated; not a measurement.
{"material": "amorphous Si₅₉Ta₂₈Al₁₃ oxynitride with 24% N", "family": "silicate, aluminate and oxynitride glasses", "design": {"Al": 13, "Mg": 0, "Sr": 0, "La": 0, "Y": 0, "Sc": 0, "Ta": 28, "Ti": 0, "nitrogen": 24}, "nominal_atomic_percent": {"Si": 20.68, "Ta": 9.81, "Al": 4.56, "O": 49.36, "N": 15.59}, "method": "One small cell of this glass, which a learned potential quenched from the melt. r²SCAN in the DFT code relaxed the atoms without spin, in a cell whose volume the potential had set, and HSE06 was run on the result. A gap lies between a cell's highest filled and lowest empty levels at Γ, so tail and defect states count. The formation energy is from the elements' crystals and O₂ and N₂ molecules, with no correction. The quench is many orders of magnitude faster than any real melt's, and the glass has no hydrogen or pores, so a deposited film may be denser or lighter. This composition may crystallise, unmix or lose nitrogen when it is really melted.", "check_against_measurements": "None of these values has been checked against measurements.", "atoms_in_the_cell": {"Al": 4, "N": 12, "O": 40, "Si": 16, "Ta": 8}, "shows_crystalline_order": false, "formation_energy_ev_per_atom": -2.414, "r2scan_gap_ev": 2.052, "hse06_gap_ev": 2.988, "relaxation": {"converged": true, "steps": 8, "energy_change_ev": -0.325, "largest_force_left_ev_per_angstrom": 0.018}, "structure_from_the_learned_potential": {"cubic_cell_side_angstrom": 10.426, "positions_angstrom": {"Al": [[1.786, 8.017, 3.394], [2.808, 1.485, 0.302], [6.19, 3.804, 6.224], [6.112, 8.803, 8.67]], "N": [[6.099, 6.06, 2.123], [4.538, 0.114, 4.556], [4.561, 8.558, 9.864], [8.968, 6.794, 3.292], [9.46, 2.405, 1.111], [0.259, 9.0, 3.94], [4.325, 1.606, 9.535], [6.347, 7.813, 4.634], [0.781, 7.997, 1.712], [0.589, 1.366, 3.182], [8.404, 8.812, 1.815], [9.826, 4.889, 5.645]], "O": [[1.878, 2.062, 9.374], [9.287, 0.783, 4.761], [1.701, 0.35, 5.392], [4.219, 0.914, 1.701], [1.922, 2.761, 1.501], [4.457, 4.606, 0.375], [3.071, 8.011, 4.793], [0.82, 6.604, 7.073], [5.702, 8.999, 2.335], [0.554, 4.088, 9.871], [3.14, 2.039, 4.013], [1.523, 3.89, 3.959], [3.714, 1.469, 6.757], [6.942, 2.972, 10.388], [0.606, 2.958, 7.3], [2.914, 5.37, 5.739], [1.82, 8.104, 9.624], [1.341, 6.302, 3.841], [5.246, 3.355, 2.352], [5.513, 3.738, 7.871], [7.535, 8.642, 9.648], [8.532, 7.223, 6.343], [7.118, 1.311, 3.025], [3.126, 9.827, 8.09], [5.692, 10.366, 7.965], [7.885, 0.562, 0.117], [8.89, 2.438, 8.802], [3.654, 5.232, 3.049], [9.094, 5.253, 8.038], [6.519, 5.465, 5.898], [5.491, 2.838, 4.934], [2.248, 10.179, 0.592], [0.178, 4.711, 1.923], [6.151, 7.669, 7.374], [3.321, 8.476, 2.443], [7.72, 2.933, 6.334], [10.078, 9.566, 10.228], [3.281, 7.093, 7.779], [8.827, 3.585, 3.567], [2.402, 4.614, 8.155]], "Si": [[8.339, 2.092, 10.279], [8.475, 9.461, 0.218], [0.349, 3.492, 0.913], [3.189, 8.354, 8.797], [6.876, 7.008, 6.124], [9.81, 8.241, 2.643], [3.221, 0.925, 5.32], [2.517, 5.217, 4.19], [9.689, 6.158, 6.77], [0.363, 0.167, 4.421], [1.426, 3.398, 8.649], [1.806, 2.477, 3.17], [1.063, 8.94, 0.363], [4.895, 4.903, 1.973], [4.243, 0.619, 8.086], [2.325, 5.932, 7.181]], "Ta": [[5.257, 3.293, 9.631], [5.329, 1.816, 3.43], [8.98, 1.837, 3.09], [4.253, 9.483, 1.121], [9.959, 5.194, 3.709], [7.11, 7.447, 2.784], [9.211, 3.534, 7.21], [4.645, 8.691, 4.124]]}}, "structure_relaxed_by_dft": {"cubic_cell_side_angstrom": 10.426, "positions_angstrom": {"Al": [[1.775, 8.033, 3.395], [2.834, 1.456, 0.272], [6.274, 3.825, 6.211], [6.153, 8.839, 8.663]], "N": [[6.112, 6.066, 2.144], [4.524, 0.095, 4.535], [4.556, 8.61, 9.858], [8.989, 6.816, 3.302], [9.453, 2.376, 1.13], [0.266, 8.996, 3.995], [4.318, 1.695, 9.453], [6.379, 7.831, 4.619], [0.777, 8.03, 1.717], [0.556, 1.365, 3.219], [8.423, 8.888, 1.856], [9.787, 4.894, 5.606]], "O": [[1.847, 1.998, 9.363], [9.256, 0.78, 4.762], [1.684, 0.354, 5.423], [4.254, 0.908, 1.606], [1.905, 2.736, 1.476], [4.466, 4.63, 0.398], [3.072, 8.028, 4.8], [0.799, 6.533, 7.122], [5.706, 8.959, 2.304], [0.543, 4.06, 9.845], [3.129, 2.001, 3.968], [1.553, 3.886, 3.948], [3.724, 1.475, 6.712], [6.908, 2.957, 0.009], [0.607, 2.96, 7.296], [2.887, 5.363, 5.754], [1.799, 8.119, 9.597], [1.33, 6.303, 3.835], [5.222, 3.358, 2.384], [5.608, 3.772, 7.87], [7.554, 8.622, 9.667], [8.554, 7.257, 6.368], [7.083, 1.276, 3.001], [3.147, 9.826, 8.044], [5.717, 10.401, 7.952], [7.845, 0.55, 0.108], [8.833, 2.466, 8.846], [3.668, 5.278, 3.076], [9.035, 5.241, 8.007], [6.572, 5.484, 5.883], [5.54, 2.801, 4.948], [2.282, 10.144, 0.608], [0.146, 4.675, 1.925], [6.144, 7.709, 7.353], [3.327, 8.429, 2.469], [7.79, 2.937, 6.284], [10.075, 9.591, 10.233], [3.271, 7.081, 7.794], [8.806, 3.576, 3.586], [2.437, 4.569, 8.179]], "Si": [[8.303, 2.073, 10.32], [8.48, 9.468, 0.233], [0.324, 3.473, 0.898], [3.181, 8.37, 8.792], [6.906, 7.043, 6.121], [9.817, 8.3, 2.659], [3.197, 0.899, 5.296], [2.506, 5.225, 4.197], [9.669, 6.148, 6.75], [0.341, 0.164, 4.458], [1.433, 3.353, 8.648], [1.776, 2.466, 3.144], [1.045, 8.944, 0.349], [4.894, 4.92, 1.988], [4.259, 0.633, 8.043], [2.316, 5.904, 7.216]], "Ta": [[5.272, 3.336, 9.61], [5.336, 1.811, 3.433], [8.945, 1.84, 3.113], [4.245, 9.445, 1.135], [9.958, 5.212, 3.721], [7.144, 7.454, 2.798], [9.207, 3.51, 7.278], [4.641, 8.667, 4.113]]}}, "run_times": ["a learned potential's quench at 7 K/ps in LAMMPS, 4 melts to a run, 4 runs (399 to 402 atoms): 3,149 to 3,782 s each on 4 vCPUs (AMD EPYC, Intel Xeon).", "a learned potential's quench of 6 small cells in LAMMPS (80 atoms): 224 s on 4 vCPUs (AMD EPYC).", "r²SCAN relaxation, 6 runs (80 atoms): 29 to 86 s each on 16 vCPUs (AMD EPYC, Intel Xeon).", "r²SCAN single point, 6 runs (80 atoms): 6 to 9 s each on 16 vCPUs (AMD EPYC, Intel Xeon).", "HSE06 single point, 6 runs (80 atoms): 13 to 34 s each on 16 vCPUs (AMD EPYC, Intel Xeon)."]}